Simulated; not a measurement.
{"formula": "VSe2", "space_group": "C2/m", "property": "Bader charges", "method": {"name": "r²SCAN+rVV10, with Bader's analysis of the density", "program": "our DFT code", "known_error": "In our tests on over 100 crystals, our DFT code's and VASP's mean charges of an element differed by 0.01 e in the median, and by about 0.3 e at most, in perchlorates, where our DFT code's match a calculation with all the electrons."}, "notes": ["A Bader charge is not an oxidation state: in a salt it's usually smaller, and in an alloy it also counts how the atoms share the space.", "Our own script averages the atoms' charges, and gives any maximum of the density on a bond between two like atoms of a non-metal or metalloid to those atoms.", "Electrons between the atoms, as in an electride, count as an atom's unless the density has a maximum there.", "The remaining notes are on the crystal's structure and ground state.", "Without a U, r²SCAN+rVV10 can turn an insulating sulfide or selenide with moments into a metal, as r²SCAN did GaV₄S₈ in our tests, though most such metals had no gap in HSE06 either.", "r²SCAN+rVV10 can give a metal moments that are too large, or that the real one lacks, and can choose the wrong order."], "structure": {"cell": {"a": 5.83, "b": 3.465, "c": 6.11, "beta": 90.21}, "sites": [["V", "2a", 0, 0, 0], ["Se", "4i", 0.3327, 0, 0.7496]], "relaxed_in": "r²SCAN+rVV10", "starting_structure": "a guess, made by putting other elements into a known structure and scaling its cell"}, "values": {"mean_charges_e": {"V": 1.4, "Se": -0.7}, "mean_basin_volumes_Å3": {"V": 9.7, "Se": 26.0}}, "ground_state": {"method": "r²SCAN+rVV10", "program": "our DFT code", "energy_above_hull_meV_per_atom": 10, "magnetic_order": "ferromagnetic"}, "notes_on_the_results": {"notes": ["The remaining notes are on the crystal's structure and ground state.", "The crystal's relaxation began in space group C2/m with 9 atoms in the primitive cell, and ended within 0.03 Å of a smaller cell in that group."]}, "run_times": {"this_property": ["Our DFT code, r²SCAN+rVV10 single point with Bader charges (9 atoms, 480 k-points, spin-polarised): 51 s on 16 vCPUs (AMD EPYC)."]}}